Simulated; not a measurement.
{"material": "P6₃/mmc Sm(0001) on P2₁/m ZrSe₃(001)", "family": "metals on semiconductors and insulators", "design": {"substrate": "ZrSe3", "film": "Sm", "fit": 1}, "method": "One abrupt interface between two stoichiometric slabs in vacuum, at 0 K, with the film strained to the substrate. Indices are on the axes of each space group's standard setting. Each crystal was relaxed beforehand in r²SCAN+rVV10 in VASP. The learned potential PET-MAD ranked its faces and endings, and with D3 chose the arrangement, and but for magnetic metals and some other magnets set the film's thinning and inner displacements and each slab's far face, which DFT holds as they are. r²SCAN+rVV10 in our DFT code (PAW, 480 eV, dipole correction) relaxed up to 6 Å on each side of the interface, and the same atoms of each slab alone, for up to three pairs of endings. The values are those of the pair with the highest work of separation less the cost of its two cuts, which is the potential's less what the bare slabs gain in DFT. Band edges are those of the unstrained bulk crystals in HSE06, plus any spin–orbit shift from r²SCAN in VASP, lined up by the atoms' potentials in each slab's middle, and followed to the interface along any field there.", "check_against_measurements": {"summary": "The barriers were compared with published measurements on 249 pairs, whatever face was measured and with a pair's two barriers related by its measured gap, and were 0.45 eV off for electrons and 0.53 for holes (root mean square), with the largest misses on wide gaps. Their differences between two substrates under one metal beat predicting none, though for electrons only narrowly without the gaps of over 5 eV, but those between two metals on one substrate didn't: they were 0.44 eV off against 0.38, though 70% of those measured at 0.2 eV or more had the right sign. The works were compared with those of 62 pairs, mostly from liquid drops on ceramics or glass and then raised by 28% (the median by which the solid metals' calculated surface energies exceed their liquids' measured surface tensions), and were 0.76 J/m² too high on average, most of all on nitrides, SiC and diamond, and their differences were worse than predicting none (1.04 against 0.54 J/m²). The dipole is unchecked. Where two metals' barriers were calculated to differ by 0.65 eV or more, the measured difference was typically a third of that, so a ranking of metals is the calculation's, and may not hold in real contacts. The 25 electron barriers that were calculated at 0.6 eV or less, with 1.5 eV or more for holes, were 0.5 eV too low on average. About a fifth of the library was added after this comparison: most of its magnets, ordered alloys and semimetals, every crystal of over 24 atoms, and those with Pr, Nd or a noble gas. Eleven electron barriers with those metals, seven of them Cr's, were then 0.77 eV off, or 0.43 without Cr on BN, which was 2.2 eV too low. Three more were stopped unfinished.", "properties": {"electron barrier": {"bar": "missed, with an error in a change of substrate of 0.63 eV, against a bar of 0.40 and 1.31 for predicting no change", "least_change_taken_as_resolved": "0.65 eV"}, "hole barrier": {"bar": "missed, with an error in a change of substrate of 0.80 eV, against a bar of 0.40 and 1.71 for predicting no change", "least_change_taken_as_resolved": "0.8 eV"}}, "failed": {"a barrier's change between two metals on one substrate": "an error of 0.44 eV, against a bar of 0.40 and 0.38 for predicting no change", "work of separation": "an error in a change of 1.04 J/m², against a bar of 0.45 and 0.54 for predicting no change"}}, "known_limit": "Against measurements of liquid metals on crystals with a gap, this method's works of separation did worse than predicting no change. They are those of ideal, clean faces, and can be many times the measured ones, above all on diamond, SiC and nitrides. Where our DFT code holds a lanthanide's 4f shell in the core, it uses pslibrary's PAW files with an added f projector. That projector was set by agreement with VASP, so a repeat in VASP isn't wholly independent.", "warnings": ["The 4f electrons of Sm are held in the core, as for a trivalent atom, by pslibrary's PAW files with an added f projector that was set by agreement with VASP.", "Nothing tests how far the two crystals would react in time, or whether this interface could be grown. Other faces, endings or oxygen contents can give very different values."], "caution": "Some of these results are doubtful; see the notes after them.", "substrate": {"formula": "ZrSe3", "space_group": "P2_1/m", "lattice_lengths_A": [5.418, 3.761, 9.544], "face": "(001)", "cells_in_the_ending": 1, "outer_planes_before_relaxing": "Se₂, Zr at 1.7 Å, Se at 2.6 Å", "on_the_relaxed_bare_face": "each element's outermost atom lies at a depth of 0.0 Å for Se and 1.6 Å for Zr", "hse06_gap_eV": 0.95, "r2scan_rvv10_gap_without_spin_orbit_coupling_eV": 0.56, "spin_orbit_coupling_included": true, "bare_ionisation_energy_eV": 5.7, "bare_electron_affinity_eV": 4.75}, "film": {"formula": "Sm", "space_group": "P6_3/mmc", "lattice_lengths_A": [3.631, 3.631, 11.685], "face": "(0001)", "cells_in_the_ending": 1, "outer_planes_before_relaxing": "Sm, Sm at 2.9 Å", "note": "The lattice lengths are the unstrained crystal's, and the bare levels the strained film's.", "bare_work_function_eV": 3.39}, "fit": "11 cells of Sm(0001) on 6 of ZrSe₃(001), with [5-4-10] along [1-20], in 122.3 Å² and 188 atoms; the film is strained by +1.4% and −4.1% in the plane and +0.9% along its normal", "values": {"electron_barrier_eV": 0.12, "hole_barrier_eV": 0.83, "work_of_separation_J_per_m2": 2.94, "shortest_distance_across_A": 2.71, "interface_dipole_eV": -1.48}, "standard_errors": {"electron_barrier_eV": 0.2, "hole_barrier_eV": 0.2, "interface_dipole_eV": 0.2}, "definitions": {"electron_barrier_eV": "The substrate's conduction edge less the Fermi level.", "hole_barrier_eV": "The Fermi level less the substrate's valence edge.", "work_of_separation_J_per_m2": "The energy to part the interface into two relaxed slabs, with the film still strained.", "shortest_distance_across_A": "The shortest distance between an atom of the substrate and one of the film.", "interface_dipole_eV": "How far joining raises the film's levels against the substrate's, from where a common vacuum level puts them.", "standard_errors": "Rough allowances for tied endings, a field in a slab, charge in r²SCAN's bands or a semimetal's gap on the k-mesh. They aren't statistical, and leave out the method's own error."}, "search": ["the learned potential PET-MAD, with D3's dispersion, relaxed 32 placings, and has a work of separation of 3.18 J/m² for this one", "ZrSe₃ ends, before relaxing and in one cell of its face, in Se₂, Zr at 1.7 Å, Se at 2.6 Å", "Sm ends, before relaxing and in one cell of its face, in Sm, Sm at 2.9 Å", "the potential has no spin, and was given Y in place of Sm"], "other_endings": [], "bonding": "shortest distance across 2.71 Å (Sm–Se, the film's atom first); contacts within 1.17 times their covalent radii and 0.7 Å of both atoms' shortest: Sm–Se 28.6 per nm² at 2.71–3.40 Å", "structure": {"cell_A": [[7.522, 5.418, 0.0], [-7.522, 10.835, 0.0], [0.0, 0.0, 50.4]], "symbols": "Se Se Zr Se Se Zr Se Se Se Se Zr Se Se Zr Se Se Se Se Zr Se Se Zr Se Se Se Se Zr Se Se Zr Se Se Se Se Zr Se Se Zr Se Se Se Se Zr Se Se Zr Se Se Se Se Zr Se Se Zr Se Se Se Se Zr Se Se Zr Se Se Se Se Zr Se Se Zr Se Se Se Se Zr Se Se Zr Se Se Se Se Zr Se Se Zr Se Se Se Se Zr Se Se Zr Se Se Se Se Zr Se Se Zr Se Se Se Se Zr Se Se Zr Se Se Se Se Zr Se Se Zr Se Se Se Se Zr Se Se Zr Se Se Se Se Zr Se Se Zr Se Se Se Se Zr Se Se Zr Se Se Sm Sm Sm Sm Sm Sm Sm Sm Sm Sm Sm Sm Sm Sm Sm Sm Sm Sm Sm Sm Sm Sm Sm Sm Sm Sm Sm Sm Sm Sm Sm Sm Sm Sm Sm Sm Sm Sm Sm Sm Sm Sm Sm Sm", "substrate_atoms": 144, "positions_from_the_learned_potential_A": [[-2.82, 10.65, 7.11], [-2.83, 7.57, 7.13], [-0.94, 6.4, 8.75], [-0.94, 9.11, 9.74], [-2.82, 6.4, 10.73], [-2.82, 9.11, 11.72], [-0.94, 7.91, 13.32], [-0.94, 10.26, 13.38], [-2.82, 6.47, 16.56], [-2.82, 8.83, 16.62], [-0.94, 7.63, 18.22], [-0.94, 10.34, 19.19], [-2.82, 7.63, 20.21], [-2.82, 10.34, 21.18], [-0.94, 9.14, 22.79], [-0.94, 6.08, 22.84], [-2.82, 7.71, 26.02], [-2.82, 10.06, 26.08], [-0.94, 8.86, 27.69], [-0.93, 6.2, 28.7], [-2.8, 9.0, 29.72], [-2.75, 6.46, 30.65], [-0.84, 10.75, 32.32], [-2.49, 8.07, 33.1], [4.7, 5.23, 7.11], [-2.83, 12.99, 7.13], [-0.94, 11.81, 8.75], [-0.94, 14.52, 9.74], [-2.82, 11.81, 10.73], [4.7, 3.69, 11.72], [-0.94, 13.33, 13.32], [6.58, 4.84, 13.38], [-2.82, 11.89, 16.56], [4.7, 3.41, 16.62], [-0.94, 13.05, 18.22], [6.58, 4.92, 19.19], [-2.82, 13.04, 20.21], [4.7, 4.92, 21.18], [-0.94, 14.56, 22.79], [-0.94, 11.5, 22.84], [-2.82, 13.13, 26.02], [4.7, 4.64, 26.08], [-0.94, 14.28, 27.69], [-0.9, 11.62, 28.72], [4.67, 3.51, 29.69], [-2.75, 11.84, 30.68], [6.58, 4.91, 31.86], [-2.75, 13.23, 33.2], [0.94, 5.23, 7.11], [0.93, 2.16, 7.13], [-4.7, 11.81, 8.75], [2.82, 3.69, 9.74], [0.94, 0.98, 10.73], [0.94, 3.69, 11.72], [2.82, 2.49, 13.32], [2.82, 4.84, 13.38], [0.94, 1.06, 16.56], [0.94, 3.41, 16.62], [2.82, 2.21, 18.22], [2.82, 4.92, 19.19], [0.94, 2.21, 20.21], [0.94, 4.92, 21.18], [2.82, 3.72, 22.79], [-4.7, 11.5, 22.84], [0.94, 2.29, 26.02], [0.94, 4.64, 26.08], [2.82, 3.45, 27.69], [-4.64, 11.62, 28.67], [0.95, 3.51, 29.66], [0.87, 0.93, 30.49], [2.75, 4.92, 32.25], [0.4, 2.24, 32.79], [0.94, 10.65, 7.11], [0.93, 7.57, 7.13], [2.82, 6.4, 8.75], [2.82, 9.11, 9.74], [0.94, 6.4, 10.73], [0.94, 9.11, 11.72], [2.82, 7.91, 13.32], [2.82, 10.26, 13.38], [0.94, 6.47, 16.56], [0.94, 8.83, 16.62], [2.82, 7.63, 18.22], [2.82, 10.34, 19.19], [0.94, 7.63, 20.21], [0.94, 10.34, 21.18], [2.82, 9.14, 22.79], [2.82, 6.08, 22.84], [0.94, 7.71, 26.02], [0.94, 10.06, 26.08], [2.82, 8.86, 27.69], [2.78, 6.17, 28.71], [0.95, 8.94, 29.71], [0.94, 6.32, 30.68], [2.92, 10.77, 32.21], [0.95, 7.85, 32.92], [-6.58, 10.65, 7.11], [0.93, 12.99, 7.13], [2.82, 11.81, 8.75], [-4.7, 9.11, 9.74], [0.94, 11.81, 10.73], [0.94, 14.52, 11.72], [-4.7, 7.91, 13.32], [-4.7, 10.26, 13.38], [0.94, 11.89, 16.56], [0.94, 14.25, 16.62], [-4.7, 7.63, 18.22], [-4.7, 10.34, 19.19], [0.94, 13.04, 20.21], [-6.58, 10.34, 21.18], [-4.7, 9.14, 22.79], [2.82, 11.5, 22.84], [0.94, 13.13, 26.02], [-6.58, 10.06, 26.08], [-4.7, 8.86, 27.69], [2.86, 11.63, 28.74], [0.96, 14.36, 29.63], [0.97, 11.84, 30.66], [-4.74, 10.72, 31.98], [1.14, 13.49, 32.85], [-2.82, 5.23, 7.11], [4.69, 7.57, 7.13], [6.58, 6.4, 8.75], [-0.94, 3.69, 9.74], [4.7, 6.4, 10.73], [4.7, 9.11, 11.72], [-0.94, 2.49, 13.32], [-0.94, 4.84, 13.38], [4.7, 6.47, 16.56], [4.7, 8.83, 16.62], [-0.94, 2.21, 18.22], [-0.94, 4.92, 19.19], [4.7, 7.63, 20.21], [-2.82, 4.92, 21.18], [-0.94, 3.72, 22.79], [6.58, 6.08, 22.84], [4.7, 7.71, 26.02], [-2.82, 4.64, 26.08], [-0.94, 3.45, 27.69], [6.49, 6.18, 28.63], [4.68, 8.88, 29.7], [4.63, 6.29, 30.65], [-0.98, 5.01, 31.99], [4.48, 7.56, 33.12], [-1.84, 12.93, 43.29], [-3.27, 11.41, 40.49], [-3.85, 13.37, 37.5], [-3.18, 10.63, 34.21], [6.37, 5.55, 43.29], [4.94, 4.03, 40.49], [4.3, 6.04, 37.56], [5.14, 4.97, 34.18], [-5.26, 11.95, 43.29], [-6.68, 10.43, 40.49], [0.34, 1.46, 37.62], [-6.61, 10.54, 34.13], [3.63, 8.01, 43.29], [2.2, 6.49, 40.49], [1.44, 8.26, 37.65], [2.24, 6.38, 34.79], [-0.47, 3.58, 43.29], [5.62, 7.47, 40.49], [-2.72, 4.14, 37.59], [-1.15, 2.7, 35.0], [2.95, 4.56, 43.29], [1.52, 3.04, 40.49], [0.74, 4.83, 37.44], [2.34, 3.0, 34.39], [0.9, 10.47, 43.29], [-0.53, 8.95, 40.49], [-1.41, 10.88, 37.65], [-0.3, 9.23, 34.84], [-3.21, 6.04, 43.29], [2.89, 9.94, 40.49], [1.89, 11.67, 37.56], [3.08, 9.46, 34.58], [0.21, 7.02, 43.29], [-1.21, 5.5, 40.49], [-2.05, 7.46, 37.56], [-1.18, 6.03, 34.48], [1.58, 13.92, 43.29], [0.15, 12.4, 40.49], [-0.56, 14.48, 37.53], [-0.53, 12.61, 34.76], [-2.52, 9.49, 43.29], [-3.95, 7.97, 40.49], [-4.72, 9.82, 37.35], [-4.52, 7.35, 34.68]], "relaxed_positions_A": [[-2.82, 10.65, 7.11], [-2.83, 7.57, 7.13], [-0.94, 6.4, 8.75], [-0.94, 9.11, 9.74], [-2.82, 6.4, 10.73], [-2.82, 9.11, 11.72], [-0.94, 7.91, 13.32], [-0.94, 10.26, 13.38], [-2.82, 6.47, 16.56], [-2.82, 8.83, 16.62], [-0.94, 7.63, 18.22], [-0.94, 10.34, 19.19], [-2.82, 7.63, 20.21], [-2.82, 10.34, 21.18], [-0.94, 9.14, 22.79], [-0.94, 6.08, 22.84], [-2.82, 7.71, 26.02], [-2.82, 10.06, 26.08], [-0.94, 8.86, 27.69], [-0.91, 6.2, 28.68], [-2.8, 8.95, 29.7], [-2.74, 6.4, 30.66], [-0.91, 10.74, 32.31], [-2.49, 7.94, 33.06], [4.7, 5.23, 7.11], [-2.83, 12.99, 7.13], [-0.94, 11.81, 8.75], [-0.94, 14.52, 9.74], [-2.82, 11.81, 10.73], [4.7, 3.69, 11.72], [-0.94, 13.33, 13.32], [6.58, 4.84, 13.38], [-2.82, 11.89, 16.56], [4.7, 3.41, 16.62], [-0.94, 13.05, 18.22], [6.58, 4.92, 19.19], [-2.82, 13.04, 20.21], [4.7, 4.92, 21.18], [-0.94, 14.56, 22.79], [-0.94, 11.5, 22.84], [-2.82, 13.13, 26.02], [4.7, 4.64, 26.08], [-0.94, 14.28, 27.69], [-0.92, 11.61, 28.7], [4.68, 3.49, 29.69], [-2.83, 11.77, 30.65], [6.59, 4.95, 31.88], [-3.02, 13.16, 33.13], [0.94, 5.23, 7.11], [0.93, 2.16, 7.13], [-4.7, 11.81, 8.75], [2.82, 3.69, 9.74], [0.94, 0.98, 10.73], [0.94, 3.69, 11.72], [2.82, 2.49, 13.32], [2.82, 4.84, 13.38], [0.94, 1.06, 16.56], [0.94, 3.41, 16.62], [2.82, 2.21, 18.22], [2.82, 4.92, 19.19], [0.94, 2.21, 20.21], [0.94, 4.92, 21.18], [2.82, 3.72, 22.79], [-4.7, 11.5, 22.84], [0.94, 2.29, 26.02], [0.94, 4.64, 26.08], [2.82, 3.45, 27.69], [-4.68, 11.61, 28.63], [0.96, 3.5, 29.67], [0.88, 0.92, 30.54], [2.76, 5.0, 32.24], [0.6, 2.25, 32.96], [0.94, 10.65, 7.11], [0.93, 7.57, 7.13], [2.82, 6.4, 8.75], [2.82, 9.11, 9.74], [0.94, 6.4, 10.73], [0.94, 9.11, 11.72], [2.82, 7.91, 13.32], [2.82, 10.26, 13.38], [0.94, 6.47, 16.56], [0.94, 8.83, 16.62], [2.82, 7.63, 18.22], [2.82, 10.34, 19.19], [0.94, 7.63, 20.21], [0.94, 10.34, 21.18], [2.82, 9.14, 22.79], [2.82, 6.08, 22.84], [0.94, 7.71, 26.02], [0.94, 10.06, 26.08], [2.82, 8.86, 27.69], [2.79, 6.18, 28.69], [0.94, 8.93, 29.71], [0.97, 6.29, 30.71], [2.9, 10.72, 32.17], [0.94, 7.84, 32.92], [-6.58, 10.65, 7.11], [0.93, 12.99, 7.13], [2.82, 11.81, 8.75], [-4.7, 9.11, 9.74], [0.94, 11.81, 10.73], [0.94, 14.52, 11.72], [-4.7, 7.91, 13.32], [-4.7, 10.26, 13.38], [0.94, 11.89, 16.56], [0.94, 14.25, 16.62], [-4.7, 7.63, 18.22], [-4.7, 10.34, 19.19], [0.94, 13.04, 20.21], [-6.58, 10.34, 21.18], [-4.7, 9.14, 22.79], [2.82, 11.5, 22.84], [0.94, 13.13, 26.02], [-6.58, 10.06, 26.08], [-4.7, 8.86, 27.69], [2.86, 11.62, 28.71], [0.94, 14.34, 29.63], [0.96, 11.78, 30.66], [-4.76, 10.56, 31.91], [1.13, 13.4, 32.83], [-2.82, 5.23, 7.11], [4.69, 7.57, 7.13], [6.58, 6.4, 8.75], [-0.94, 3.69, 9.74], [4.7, 6.4, 10.73], [4.7, 9.11, 11.72], [-0.94, 2.49, 13.32], [-0.94, 4.84, 13.38], [4.7, 6.47, 16.56], [4.7, 8.83, 16.62], [-0.94, 2.21, 18.22], [-0.94, 4.92, 19.19], [4.7, 7.63, 20.21], [-2.82, 4.92, 21.18], [-0.94, 3.72, 22.79], [6.58, 6.08, 22.84], [4.7, 7.71, 26.02], [-2.82, 4.64, 26.08], [-0.94, 3.45, 27.69], [6.51, 6.19, 28.63], [4.69, 8.88, 29.7], [4.64, 6.27, 30.67], [-0.94, 4.99, 31.97], [4.57, 7.61, 33.11], [-1.76, 12.86, 43.51], [-3.18, 11.34, 40.71], [-3.7, 13.2, 37.84], [-3.2, 10.52, 34.22], [6.45, 5.48, 43.51], [5.02, 3.96, 40.71], [4.29, 5.85, 37.77], [5.07, 4.91, 34.18], [-5.18, 11.88, 43.51], [-6.6, 10.36, 40.71], [0.35, 1.42, 37.9], [-6.62, 10.48, 34.18], [3.71, 7.94, 43.51], [2.29, 6.42, 40.71], [1.55, 8.22, 37.82], [2.32, 6.46, 34.92], [-0.39, 3.51, 43.51], [5.71, 7.4, 40.71], [-2.66, 4.05, 37.75], [-1.18, 2.49, 35.23], [3.03, 4.49, 43.51], [1.6, 2.97, 40.71], [0.8, 4.8, 37.65], [2.36, 2.93, 34.91], [0.98, 10.4, 43.51], [-0.45, 8.88, 40.71], [-1.3, 10.8, 37.83], [-0.33, 9.14, 34.96], [-3.12, 5.97, 43.51], [2.97, 9.87, 40.71], [1.97, 11.62, 37.74], [3.06, 9.47, 34.64], [0.3, 6.95, 43.51], [-1.13, 5.43, 40.71], [-1.97, 7.38, 37.79], [-1.17, 5.88, 34.58], [1.66, 13.85, 43.51], [0.24, 12.33, 40.71], [-0.48, 14.44, 37.63], [-0.7, 12.63, 34.77], [-2.44, 9.42, 43.51], [-3.87, 7.9, 40.71], [-4.66, 9.81, 37.54], [-4.55, 7.36, 34.81]], "largest_force_eV_per_A": 0.086}, "notes_on_the_results": {"warnings": ["The Fermi level has reached r²SCAN's own conduction band, whose carriers hold it back, so the barriers are less sure. The edges are read just behind the relaxed atoms.", "The joined cell has rearranged, moving an atom of Se in ZrSe₃ by 2.3 Å, and another search could end elsewhere.", "The crystals have begun to react or mix, and the values include that. These atoms have lost at least half of their shortest bonds to their own crystal, and are bonded to the other: 12 Se of ZrSe₃ (from Se to Sm)."]}, "run_times": ["structure search with the learned potential PET-MAD and D3 (188 atoms): 315 s on 16 vCPUs (AMD EPYC).", "r²SCAN+rVV10 potentials and edges of a bulk crystal in our DFT code (8 atoms): 10 s on 16 vCPUs (AMD EPYC).", "HSE06 band edges of a bulk crystal in our DFT code (8 atoms): 9 s on 16 vCPUs (AMD EPYC).", "r²SCAN+rVV10 relaxation of a slab in our DFT code, 2 runs (144 to 188 atoms): 259 to 1,807 s each on 16 vCPUs (AMD EPYC, Intel Xeon).", "r²SCAN+rVV10 single point of a slab in our DFT code (188 atoms): 685 s on 60 vCPUs (Intel Xeon).", "r²SCAN+rVV10 single point of a slab in our DFT code (144 atoms): 520 s on 16 vCPUs (Intel Xeon).", "r²SCAN+rVV10 relaxation of a slab in our DFT code (44 atoms): 203 s on 16 vCPUs (Intel Xeon).", "r²SCAN+rVV10 single point of a slab in our DFT code (44 atoms): 661 s on 16 vCPUs (Intel Xeon)."]}